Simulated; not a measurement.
{"reaction": "TiI4 + TiCl4 → TiClI3 + TiCl3I", "what": "Exchange of ligands in the gas: I on Ti changes places with Cl on the Ti of TiCl4.", "about": "One reaction of two uncharged molecules in the gas. The first is a precursor for atomic layer or chemical vapour deposition, a fragment of one or the product of its earlier exchanges, and the other a co-reactant, etchant, by-product or radical that it may meet. Such reactions run where doses overlap, and are only analogues of those on a surface. The reaction was listed by rule, so the same pair may react faster in another way, and its molecules may never have been made. Each is taken as a monomer, though some, such as BH3 and many of Al's, dimerise. Formulas show which atoms are joined, and no multiple bonds.", "method": {"program": "PySCF 2.15.1, in Gaussian basis sets with density fitting. Elements beyond Kr have scalar-relativistic core potentials, and lighter ones no relativity.", "search": "The learned potential OrbMol-v2 searched each molecule's shapes, conformers and spins. It sought the path from random guesses with the bonds half made, and by drawing the free molecules together, and followed each saddle down on both sides. Isomers of one complex are taken to interconvert freely.", "structures": "The lowest few forms of each molecule and the lowest path's saddles were relaxed in ωB97X-D3(BJ), in def2-TZVP with def2-SVP on C and H. So were that path's intermediates, and the reactants' complex and the deepest one where the potential binds them by over 34 kJ/mol, in one whole spin. That functional also gave the harmonic vibrations (by finite differences), the dipoles, the Mayer bond orders and the Hirshfeld charges, whose free atoms are spherical, spin-restricted Hartree–Fock ones.", "energies": "Single points on those structures in def2-TZVPD, with no counterpoise correction. ωB97M-V is the main method, and each molecule has the spin that is lowest in it. Open shells are unrestricted, and so is a singlet saddle, pair's complex or molecule with a partly filled d shell, where ωB97X-D3(BJ) finds that lower. Those states were tested for stability only in that functional, from which the others start. The d⁰ molecules of Cr, Ru and Os were tested too, unless a doubt says otherwise, but are taken as open shells only where all four functionals prefer that by 8 kJ/mol or more, since exact exchange favours it. Other singlet molecules are restricted and untested. r²SCAN has no exact exchange, and usually puts barriers too low. Spin–orbit coupling is left out, but for the levels of free O, OH and halogen atoms, which are from separate first-order PBE0 runs in our DFT code.", "CCSD(T)": "On restricted Hartree–Fock orbitals with a frozen core, in def2-TZVPP, plus MP2's change on going to def2-QZVPP. It isn't extrapolated to a complete basis. Transition metals' outer s and p shells, and the d shells of Ga to Br and In to I, are correlated in these valence bases with no counterpoise correction, which overbinds their saddles and complexes (by up to 26 kJ/mol, or 39%, in a few tests in MP2).", "thermal_terms": "Ideal gases at 1 bar, of rigid rotors with unscaled harmonic vibrations, each in one conformer. The entropy of modes under about 100 cm⁻¹ is damped by Grimme's formula. All the methods share these terms.", "rates": "Transition-state theory from the free reactants over each saddle, with Eckart's tunnelling. That is in series with their meeting, as hard spheres 5 Å across, and with the products' parting, by detailed balance with such a meeting (or for a single product, with its falling apart at kT/h). They're forward rates, in the limit of high pressure, with any complex in a steady state. An error of 10 kJ/mol changes one eightfold at 300 °C. The shared entropies' error can be tenfold too, and isn't in the spread."}, "known_errors": ["Against measurements on small molecules, ωB97M-V missed three of our five marks. Its reaction enthalpies are off by 7 kJ/mol on average (8%) in 27 cases with no transition metal, which passed, and by 20 (24%) in 14 with one, which missed. Its 16 rates of abstraction are off threefold on average, which passed. Its 12 other rates are off twentyfold, and their changes between like cases by 106%, which missed. The worst are its only two of transition metals: Ti(NMe2)4 with NH3 is ten million times too slow, for no known reason, and Fe(CO)4 with H2, which changes spin, 20,000 times too fast. Its 20 activation energies are off by 7 kJ/mol (42%), which missed. In that order CCSD(T), which lacks that Ti case, is off by 6%, 16%, elevenfold, eightfold and 21%. Four more cases have no calculated rate. Nearly all the rates are of silanes and germanes, and none is of Mo, W, Ru, Rh or Ir, nor of an exchange between centres, a silylation, an addition to an oxo or a transfer of O.", "In 47 random cases with a rate, most of them small, a separate search from other random starts gave one over ten times higher in 1 (2%), by 300,000 times, and over ten times lower in 2.", "DFT refines only the potential's lowest saddle for a stage, unless that fails. "], "molecules": {"TiI4": {"spin": "singlet", "reacting_bonds": ["Ti–I 2.49 Å, order 1.33"], "dipole_D": 0.0, "symmetry_number": 12}, "TiCl4": {"spin": "singlet", "reacting_bonds": ["Ti–Cl 2.16 Å, order 1.20"], "dipole_D": 0.0, "symmetry_number": 12}, "TiClI3": {"spin": "singlet", "reacting_bonds": ["Ti–Cl 2.15 Å, order 1.23"], "dipole_D": 0.54, "symmetry_number": 3}, "TiCl3I": {"spin": "singlet", "reacting_bonds": ["Ti–I 2.50 Å, order 1.30"], "dipole_D": 0.55, "symmetry_number": 3}}, "reaction_enthalpy_at_298_K_kJ_mol": {"ωB97M-V": 0.5, "PBE0-D3(BJ)": 0.9, "r²SCAN-D4": -0.6, "CCSD(T)": 2.4, "range": "3.0 kJ/mol, of values near zero", "signs": "too near zero to tell"}, "of_which_zero_point_kJ_mol": 0.0, "reaction_entropy_at_298_K_J_mol_K": 27.4, "ωB97M-V_reaction_free_energy_at_1_bar_kJ_mol": {"100 °C": -9.7, "200 °C": -12.5, "300 °C": -15.3, "400 °C": -18.1}, "paths": [{"whole_spin": "singlet", "tries": 192, "path": "The lowest found. A lower one may exist.", "stages": [{"saddle_between": "the reactants' complex and an intermediate with both the old and the new bonds, by descents in DFT", "imaginary_mode_cm-1": "53i", "enthalpy_over_the_free_reactants_at_298_K_kJ_mol": {"ωB97M-V": 17.0, "PBE0-D3(BJ)": 10.3, "r²SCAN-D4": 23.6, "range": "13.3 kJ/mol, 78% of their mean size", "signs": "agree"}, "of_which_zero_point_kJ_mol": 1.1, "entropy_at_298_K_J_mol_K": -161.5, "parting": ["Ti–I 2.55 Å, order 1.10", "Ti–Cl 2.21 Å, order 1.01"], "forming": ["Ti–Cl 3.15 Å, order 0.13", "Ti–I 3.17 Å, order 0.28"], "charge_on_the_first_reactants_atoms_e": 0.08, "structure_Å": "Ti 0.00 0.00 0.00; I -0.18 1.24 2.15; I -2.17 -1.07 -0.82; I 1.28 -2.03 0.63; I 1.47 1.06 -1.72; Ti -3.81 1.63 -0.49; Cl -4.93 0.70 -2.10; Cl -4.14 0.82 1.49; Cl -4.85 3.51 -0.32; Cl -1.79 2.41 -0.94"}, {"saddle_between": "an intermediate with both the old and the new bonds and the products' complex, by descents in DFT", "imaginary_mode_cm-1": "48i", "enthalpy_over_the_free_reactants_at_298_K_kJ_mol": {"ωB97M-V": 15.9, "PBE0-D3(BJ)": 9.4, "r²SCAN-D4": 22.9, "range": "13.5 kJ/mol, 84% of their mean size", "signs": "agree"}, "of_which_zero_point_kJ_mol": 1.0, "entropy_at_298_K_J_mol_K": -159.2, "parting": ["Ti–I 3.22 Å, order 0.23", "Ti–Cl 3.18 Å, order 0.12"], "forming": ["Ti–Cl 2.20 Å, order 1.05", "Ti–I 2.54 Å, order 1.13"], "charge_on_the_first_reactants_atoms_e": 0.06, "structure_Å": "Ti 0.00 0.00 0.00; I 2.08 1.22 0.65; I -2.75 -1.51 -0.71; I 0.35 -2.12 1.30; I 0.39 -0.22 -2.47; Ti -4.01 0.66 -1.11; Cl -1.50 1.46 0.68; Cl -4.89 1.54 0.65; Cl -5.69 -0.02 -2.27; Cl -2.95 2.02 -2.40"}], "lowest_complexes_found": [{"what": "an intermediate with both the old and the new bonds", "enthalpy_over_the_free_reactants_at_298_K_kJ_mol": {"ωB97M-V": 25.5, "PBE0-D3(BJ)": 13.8, "r²SCAN-D4": 32.2, "range": "18.4 kJ/mol, 77% of their mean size", "signs": "agree"}, "entropy_at_298_K_J_mol_K": -152.2, "parting": ["Ti–I 2.73 Å, order 0.72", "Ti–Cl 2.45 Å, order 0.60"], "forming": ["Ti–Cl 2.41 Å, order 0.65", "Ti–I 2.70 Å, order 0.81"], "charge_on_the_first_reactants_atoms_e": 0.09}]}], "rates": {"°C": [100, 200, 300, 400], "log10_rate_constant_cm3_per_molecule_and_s": {"ωB97M-V": [-17.6, -17.0, -16.7, -16.4], "PBE0-D3(BJ)": [-16.6, -16.3, -16.1, -15.9], "r²SCAN-D4": [-18.5, -17.8, -17.3, -16.9], "range": [1.9, 1.5, 1.2, 1.0]}, "ωB97M-V_log10_chance_per_collision": [-7.8, -7.4, -7.0, -6.8], "ωB97M-V_limited_at_300_°C_by": "a saddle", "ωB97M-V_tunnelling_factor_at_the_highest_saddle": [1.0, 1.0, 1.0, 1.0]}, "doubts": ["Some of these results are doubtful; see the notes after them."], "notes_on_the_results": {"doubts": ["TiI4 didn't converge in PW6B95-D3(BJ).", "TiClI3 didn't converge in PW6B95-D3(BJ)."]}, "run_times": ["search over shapes, conformers and spins, with the learned potential OrbMol-v2, 4 runs (5 atoms): 17 to 20 s each on 4 vCPUs (AMD EPYC, Intel Xeon).", "ωB97X-D3(BJ) relaxations and vibrations, and single points in four functionals, in PySCF, 4 runs (5 atoms): 186 to 1,523 s each on 8 vCPUs (AMD EPYC, Intel Xeon).", "search for a reaction's path, with the learned potential OrbMol-v2, 2 runs (10 atoms): 132 to 167 s each on 16 vCPUs (Intel Xeon).", "ωB97X-D3(BJ) saddle search and vibrations, and single points in four functionals, in PySCF, 2 runs (10 atoms): 7,653 to 7,786 s each on 32 vCPUs (AMD EPYC).", "ωB97X-D3(BJ) relaxation of a complex, its vibrations, and single points in four functionals, in PySCF (10 atoms): 2,927 s on 32 vCPUs (Intel Xeon).", "CCSD(T) in a triple-zeta basis, and MP2 in that and a quadruple-zeta one, in PySCF, 2 runs (5 atoms): 1,306 to 2,501 s each on 16 vCPUs (AMD EPYC).", "CCSD(T) in a triple-zeta basis, and MP2 in that and a quadruple-zeta one, in PySCF, 2 runs (5 atoms): 423 to 821 s each on 8 vCPUs (AMD EPYC)."]}